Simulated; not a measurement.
{"series": "Adsorption of NH2 on fluorinated crystalline oxides", "what_changes": "the oxide", "about": "These values are gathered from the members' own records, and the series may have further members that aren't given here. A pair of members is compared in the methods that have both. The methods disagree on it if two put it in opposite orders, each by more than any stated margin, and it's otherwise too close to tell if one is within that margin. Signs are counted likewise. A percentage is null where the mean size is within the margin. Agreement between methods doesn't show that they're right.", "quantities": [{"quantity": "adsorption energy, in eV", "methods_and_checks": ["Plane-wave PAW DFT, with one adsorbate in a periodic slab's cell. A learned potential proposed the poses, r²SCAN+rVV10 relaxed the best, and the other functionals took its lowest structure, which they relaxed again on metals and left as it was elsewhere, so another form may be lower in them. Each value is for the lowest structure found in which the adsorbate stays whole, counted from the clean slab and the free adsorbate, and is negative for binding. A member that reacted in every start, or in effect in its lowest structure, is missing. Reactions weren't searched for and no barrier was calculated, so a member with no remark on a lower product may be only metastable too. Members can also differ in their cell, as each one's coverage shows, and unlike surfaces in their slab's thickness and in how fully they're ended."], "members": [{"member": "fluorinated MgO(111), with 13.1 bridging F per nm²", "note": "1.1 per nm²; no bond to the surface; its class is unchecked against measurements", "r²SCAN+rVV10": -0.13, "rev-vdW-DF2": -0.1, "RPBE-D3": -0.13, "HSE06-D3": -0.14, "ωB97M-V": -0.11}, {"member": "fluorinated α-Al₂O₃(0001), with 15.3 bridging F per nm²", "note": "0.7 per nm²; no bond to the surface; its class is unchecked against measurements", "r²SCAN+rVV10": -0.14, "rev-vdW-DF2": -0.12, "RPBE-D3": -0.11, "HSE06-D3": -0.13, "ωB97M-V": -0.14}, {"member": "α-cristobalite SiO₂(101) with 4.9 F per nm²", "note": "0.6 per nm²; no bond to the surface; its class is unchecked against measurements", "r²SCAN+rVV10": -0.3, "rev-vdW-DF2": -0.25, "RPBE-D3": -0.24, "HSE06-D3": -0.27, "ωB97M-V": -0.29}, {"member": "fluorinated anatase TiO₂(101), with 5.2 terminal F and 5.2 bridging F per nm²", "note": "0.9 per nm²; N bonded to the surface's Ti at 2.22 Å; its class is unchecked against measurements", "r²SCAN+rVV10": -0.54, "rev-vdW-DF2": -0.46, "RPBE-D3": -0.38, "HSE06-D3": -0.4, "ωB97M-V": -0.46}, {"member": "fluorinated wurtzite ZnO(10-10), with 11.9 F per nm²", "note": "0.7 per nm²; N bonded to the surface's Zn at 1.98 Å, with 2 Zn–F bonds of the slab opened; counted from a metastable form of the clean slab; its class is unchecked against measurements; its own record has a doubt", "r²SCAN+rVV10": -1.14, "rev-vdW-DF2": -1.21, "RPBE-D3": -1.01, "HSE06-D3": -0.18}, {"member": "fluorinated β-Ga₂O₃(010), with 2.9 terminal F and 8.7 bridging F per nm²", "note": "0.7 per nm²; N bonded to the surface's Ga at 1.96 Å, hydrogen-bonded; counted from a metastable form of the clean slab; its class is unchecked against measurements", "r²SCAN+rVV10": -1.82, "rev-vdW-DF2": -1.63, "RPBE-D3": -1.42, "HSE06-D3": -1.73, "ωB97M-V": -1.72}, {"member": "fluorinated rutile GeO₂(110), with 5.6 terminal F and 5.6 bridging F per nm²", "note": "0.9 per nm²; no bond to the surface; its class is unchecked against measurements", "r²SCAN+rVV10": -0.3, "rev-vdW-DF2": -0.26, "RPBE-D3": -0.22, "HSE06-D3": -0.27, "ωB97M-V": -0.29}, {"member": "fluorinated bixbyite Y₂O₃(111), with 3.1 bridging F per nm²", "note": "0.5 per nm²; N bonded to the surface's Y at 2.43 Å; its class is unchecked against measurements", "r²SCAN+rVV10": -0.9, "rev-vdW-DF2": -0.94, "RPBE-D3": -0.79, "HSE06-D3": -0.79, "ωB97M-V": -0.75}, {"member": "fluorinated monoclinic ZrO₂(-111), with 18.0 F per nm²", "note": "0.8 per nm²; N bonded to the surface's Zr at 2.38 Å; counted from a metastable form of the clean slab; its class is unchecked against measurements", "r²SCAN+rVV10": -1.11, "rev-vdW-DF2": -0.98, "RPBE-D3": -0.75, "HSE06-D3": -1.06, "ωB97M-V": -1.11}, {"member": "fluorinated bixbyite In₂O₃(111), with 3.4 bridging F per nm²", "note": "0.6 per nm²; N bonded to the surface's In at 2.25 Å, hydrogen-bonded; its class is unchecked against measurements", "r²SCAN+rVV10": -1.15, "rev-vdW-DF2": -1.09, "RPBE-D3": -0.91, "HSE06-D3": -1.06, "ωB97M-V": -1.05}, {"member": "fluorinated rutile SnO₂(110), with 4.7 terminal F and 4.7 bridging F per nm²", "note": "0.8 per nm²; N bonded to the surface's Sn at 2.24 Å, hydrogen-bonded; its class is unchecked against measurements", "r²SCAN+rVV10": -0.93, "rev-vdW-DF2": -0.8, "RPBE-D3": -0.57, "HSE06-D3": -0.83, "ωB97M-V": -0.87}, {"member": "fluorinated hexagonal La₂O₃(0001), with 15.0 F per nm²", "note": "0.8 per nm²; N bonded to the surface's La at 2.68 Å; counted from a metastable form of the clean slab; its class is unchecked against measurements", "r²SCAN+rVV10": -0.75, "rev-vdW-DF2": -0.68, "RPBE-D3": -0.59, "HSE06-D3": -0.72, "ωB97M-V": -0.75}, {"member": "fluorinated monoclinic HfO₂(-111), with 18.3 F per nm²", "note": "0.8 per nm²; N bonded to the surface's Hf at 2.35 Å, with 1 Hf–F bond of the slab opened; counted from a metastable form of the clean slab; its class is unchecked against measurements", "r²SCAN+rVV10": -1.18, "rev-vdW-DF2": -1.04, "RPBE-D3": -0.83, "HSE06-D3": -1.14, "ωB97M-V": -1.14}], "agreement": {"margin": 0.05, "all methods": {"on_each_member's_sign": {"agree": 13, "disagree": 0}, "on_each_pair's_order": {"agree": 57, "disagree": 12, "too_close_to_tell": 9}}, "rev-vdW-DF2 against r²SCAN+rVV10": {"on_each_member's_sign": {"agree": 13, "disagree": 0}, "on_each_pair's_order": {"agree": 69, "disagree": 0, "too_close_to_tell": 9}, "mean_difference": 0.0638, "mean_absolute_difference_as_percent_of_the_mean_size": 10.1, "mean_absolute_difference_in_changes_between_members_as_percent_of_their_mean_size": 14.6}, "RPBE-D3 against r²SCAN+rVV10": {"on_each_member's_sign": {"agree": 13, "disagree": 0}, "on_each_pair's_order": {"agree": 67, "disagree": 0, "too_close_to_tell": 11}, "mean_difference": 0.188, "mean_absolute_difference_as_percent_of_the_mean_size": 23.5, "mean_absolute_difference_in_changes_between_members_as_percent_of_their_mean_size": 28.1}, "HSE06-D3 against r²SCAN+rVV10": {"on_each_member's_sign": {"agree": 13, "disagree": 0}, "on_each_pair's_order": {"agree": 62, "disagree": 6, "too_close_to_tell": 10}, "mean_difference": 0.128, "mean_absolute_difference_as_percent_of_the_mean_size": 16.3, "mean_absolute_difference_in_changes_between_members_as_percent_of_their_mean_size": 31.8}, "ωB97M-V against r²SCAN+rVV10": {"on_each_member's_sign": {"agree": 12, "disagree": 0}, "on_each_pair's_order": {"agree": 59, "disagree": 0, "too_close_to_tell": 7}, "mean_difference": 0.0475, "mean_absolute_difference_as_percent_of_the_mean_size": 6.2, "mean_absolute_difference_in_changes_between_members_as_percent_of_their_mean_size": 9.6}}}]}